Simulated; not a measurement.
{"series": "Ag at the grain boundaries of W (bcc)", "what_changes": "the boundary", "about": "These values are gathered from the members' own records, and the series may have further members that aren't given here. A pair of members is compared in the methods that have both. The methods disagree on it if two put it in opposite orders, each by more than any stated margin, and it's otherwise too close to tell if one is within that margin. Signs are counted likewise. A percentage is null where the mean size is within the margin. Agreement between methods doesn't show that they're right.", "quantities": [{"quantity": "segregation energy, in eV: the guest's lowest form at the boundary less its lowest in the bulk, so negative where it's bound", "methods_and_checks": ["r²SCAN relaxations, from a learned potential's search, with the other methods as single points on those structures, scaled to their own lattices. They're at 0 K, with one guest in a small periodic cell. In our tests on 14 cases in metals, twice the area moved the lowest segregation energy by 0.04 eV on average (6% of the mean size, and at most 0.20 eV), and the change in the work of separation by 0.05 eV on average (5% of the mean size, and at most 0.39 eV). Harder searches on other potentials found a form over 0.05 eV lower, in the bulk or at the boundary, in none of 40 random cases, and on the faces in 1 of 40. This sort missed its lab check, of segregation energies in metals. Differences between guests' enthalpies in one metal were off by 0.43 eV, or 139% of their measured size. The median of three of our higher-energy boundaries stood for a polycrystal. Ours is the lowest site's energy at 0 K, while a measurement is made hot, and averages over many sites."], "members": [{"member": "Σ3 (112)[1-10] symmetric tilt boundary", "r²SCAN": -0.55, "PBEsol": -0.48, "RPBE": -0.47}, {"member": "Σ5 (310)[001] symmetric tilt boundary", "r²SCAN": -0.87, "PBEsol": -0.84, "RPBE": -0.8}, {"member": "Σ3 (111)[1-10] symmetric tilt boundary", "r²SCAN": -1.44, "PBEsol": -1.28, "RPBE": -1.3}, {"member": "Σ5 (210)[001] symmetric tilt boundary", "r²SCAN": -1.49, "PBEsol": -1.32, "RPBE": -1.4}], "agreement": {"margin": 0.05, "all methods": {"on_each_member's_sign": {"agree": 4, "disagree": 0}, "on_each_pair's_order": {"agree": 5, "disagree": 0, "too_close_to_tell": 1}}, "PBEsol against r²SCAN": {"on_each_member's_sign": {"agree": 4, "disagree": 0}, "on_each_pair's_order": {"agree": 5, "disagree": 0, "too_close_to_tell": 1}, "mean_difference": 0.107, "mean_absolute_difference_as_percent_of_the_mean_size": 9.9, "mean_absolute_difference_in_changes_between_members_as_percent_of_their_mean_size": 15.0}, "RPBE against r²SCAN": {"on_each_member's_sign": {"agree": 4, "disagree": 0}, "on_each_pair's_order": {"agree": 5, "disagree": 0, "too_close_to_tell": 1}, "mean_difference": 0.095, "mean_absolute_difference_as_percent_of_the_mean_size": 8.7, "mean_absolute_difference_in_changes_between_members_as_percent_of_their_mean_size": 6.5}}}, {"quantity": "change in the ideal work of separation, in eV for each guest, when the boundary is parted into two free faces, with the guest in its lowest form on or just under either face", "methods_and_checks": ["r²SCAN relaxations, from a learned potential's search, with the other methods as single points on those structures, scaled to their own lattices. They're at 0 K, with one guest in a small periodic cell. In our tests on 14 cases in metals, twice the area moved the lowest segregation energy by 0.04 eV on average (6% of the mean size, and at most 0.20 eV), and the change in the work of separation by 0.05 eV on average (5% of the mean size, and at most 0.39 eV). Harder searches on other potentials found a form over 0.05 eV lower, in the bulk or at the boundary, in none of 40 random cases, and on the faces in 1 of 40. This sort passed its lab check, of the sign of a guest's effect on cohesion in metals. Most of those measurements are loose, and the size of the change is unchecked."], "members": [{"member": "Σ3 (112)[1-10] symmetric tilt boundary", "r²SCAN": -2.36, "PBEsol": -2.2, "RPBE": -2.47}, {"member": "Σ5 (310)[001] symmetric tilt boundary", "r²SCAN": -2.37, "PBEsol": -2.23, "RPBE": -2.4}, {"member": "Σ3 (111)[1-10] symmetric tilt boundary", "r²SCAN": -1.57, "PBEsol": -1.46, "RPBE": -1.66}, {"member": "Σ5 (210)[001] symmetric tilt boundary", "r²SCAN": -2.0, "PBEsol": -2.0, "RPBE": -2.05}], "agreement": {"margin": 0.05, "all methods": {"on_each_member's_sign": {"agree": 4, "disagree": 0}, "on_each_pair's_order": {"agree": 5, "disagree": 0, "too_close_to_tell": 1}}, "PBEsol against r²SCAN": {"on_each_member's_sign": {"agree": 4, "disagree": 0}, "on_each_pair's_order": {"agree": 5, "disagree": 0, "too_close_to_tell": 1}, "mean_difference": 0.102, "mean_absolute_difference_as_percent_of_the_mean_size": 4.9, "mean_absolute_difference_in_changes_between_members_as_percent_of_their_mean_size": 18.5}, "RPBE against r²SCAN": {"on_each_member's_sign": {"agree": 4, "disagree": 0}, "on_each_pair's_order": {"agree": 5, "disagree": 0, "too_close_to_tell": 1}, "mean_difference": -0.07, "mean_absolute_difference_as_percent_of_the_mean_size": 3.4, "mean_absolute_difference_in_changes_between_members_as_percent_of_their_mean_size": 10.1}}}]}